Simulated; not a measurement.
{"series": "Local modes of an interstitial H paired with another defect, in 4H-SiC", "what_changes": "the partner, with the pair's charge", "about": "These values are gathered from the members' own records, and the series may have further members that aren't given here. A pair of members is compared in the methods that have both. The methods disagree on it if two put it in opposite orders, each by more than any stated margin, and it's otherwise too close to tell if one is within that margin. Signs are counted likewise. A percentage is null where the mean size is within the margin. Agreement between methods doesn't show that they're right.", "quantities": [{"quantity": "the harmonic wavenumber of the highest local vibrational mode of the defect's light atoms and their neighbours, in cm⁻¹", "methods_and_checks": ["Plane-wave PAW DFT in VASP, by finite displacements, in cells of 64 to 224 sites. Each method relaxes the defect itself, on one fixed lattice. A mode counts as local only outside the host's phonon bands, so a defect with none may still vibrate faster than one whose mode lies in a gap between them. Another method's value is for the mode that is highest in r²SCAN, though it may not be that method's own highest. It's r²SCAN's value times their ratio, which may be from a smaller cell or fewer k-points. A small v is a vacancy. For modes of H, r²SCAN passed a check against 43 measured lines, mostly stretches, in Si, Ge, III–V and II–VI compounds and oxides. Taking the anharmonic fundamental where one is given, it was 3.3% off on average and 12% at worst, and its changes between defects in one host were 15% off, with the right sign in all 61 that were over 3%. Ten of those stretches have only a harmonic value, which was 5% too high on average. With the same anharmonic shifts, HSE06 was about 4% off (mostly too high), PBEsol 6% (mostly too low) and RPBE 3%."], "members": [{"member": "v_C–H_i(+1)", "note": "In r²SCAN it lies 70% above the host's phonon bands. The light atom with the largest share is H (95%), which is nearest to Si at 1.57 Å and Si at 1.74 Å. It's sensitive to the cell's size.", "r²SCAN": 1622.0, "PBEsol": 1637.0, "RPBE": 1637.0}, {"member": "v_C–H_i(+3)", "note": "In r²SCAN it lies 4% above the host's phonon bands, but so near them that the longest longitudinal optical waves, which the cell lacks, may reach it. The light atom with the largest share is H (65%), which is nearest to Si at 1.77 Å and Si at 2.11 Å.", "r²SCAN": 990.0, "HSE06": 1048.0}, {"member": "v_C–H_i(-1)", "note": "In r²SCAN it lies 75% above the host's phonon bands. The light atom with the largest share is H (97%), which is nearest to Si at 1.59 Å and Si at 1.64 Å.", "r²SCAN": 1678.0, "HSE06": 1482.0, "PBEsol": 1629.0, "RPBE": 1643.0}, {"member": "v_C–H_i(0)", "note": "In r²SCAN it lies 47% above the host's phonon bands. The light atom with the largest share is H (95%), which is nearest to Si at 1.59 Å and Si at 1.69 Å.", "r²SCAN": 1402.0, "HSE06": 1370.0, "PBEsol": 1475.0, "RPBE": 1453.0}, {"member": "v_Si–H_i(-1)", "note": "In r²SCAN it lies 216% above the host's phonon bands. The light atom with the largest share is H (93%), which is nearest to C at 1.10 Å. Its spin is undecided.", "r²SCAN": 3018.0, "HSE06": 3033.0, "PBEsol": 2894.0, "RPBE": 2980.0}, {"member": "v_Si–H_i(-2)", "note": "In r²SCAN it lies 210% above the host's phonon bands. The light atom with the largest share is H (93%), which is nearest to C at 1.10 Å.", "r²SCAN": 2960.0, "HSE06": 2971.0, "PBEsol": 2826.0, "RPBE": 2922.0}, {"member": "v_Si–H_i(-3)", "note": "In r²SCAN it lies 207% above the host's phonon bands. The light atom with the largest share is H (93%), which is nearest to C at 1.10 Å.", "r²SCAN": 2933.0, "HSE06": 2947.0, "PBEsol": 2789.0, "RPBE": 2889.0}, {"member": "H_i–H_i(0)", "note": "In r²SCAN it lies 327% above the host's phonon bands. The light atom with the largest share is H (52%), which is nearest to H at 0.75 Å.", "r²SCAN": 4079.0, "HSE06": 4123.0, "PBEsol": 3769.0, "RPBE": 3938.0}, {"member": "Be_Si–H_i(-1)", "note": "In r²SCAN it lies 248% above the host's phonon bands. The light atom with the largest share is H (94%), which is nearest to C at 1.08 Å and Be at 1.57 Å.", "r²SCAN": 3325.0, "HSE06": 3355.0, "PBEsol": 3078.0, "RPBE": 3268.0}, {"member": "B_C–H_i(0)", "note": "In r²SCAN it lies 170% above the host's phonon bands. The light atom with the largest share is H (92%), which is nearest to B at 1.18 Å and Si at 1.69 Å.", "r²SCAN": 2582.0, "HSE06": 2597.0, "PBEsol": 2433.0, "RPBE": 2492.0}, {"member": "B_Si–H_i(0)", "note": "In r²SCAN it lies 220% above the host's phonon bands. The light atom with the largest share is H (94%), which is nearest to C at 1.09 Å.", "r²SCAN": 3065.0, "HSE06": 3142.0, "PBEsol": 2986.0, "RPBE": 3020.0}, {"member": "C_Si–H_i(+1)", "note": "In r²SCAN it lies 214% above the host's phonon bands. The light atom with the largest share is H (93%), which is nearest to C at 1.09 Å.", "r²SCAN": 3008.0, "HSE06": 3132.0, "PBEsol": 2922.0, "RPBE": 2965.0}, {"member": "C_Si–H_i(-1)", "note": "In r²SCAN it lies 171% above the host's phonon bands. The light atom with the largest share is H (93%), which is nearest to C at 1.10 Å.", "r²SCAN": 2592.0, "HSE06": 2698.0, "PBEsol": 2205.0, "RPBE": 2444.0}, {"member": "C_Si–H_i(0)", "note": "In r²SCAN it lies 194% above the host's phonon bands. The light atom with the largest share is H (93%), which is nearest to C at 1.10 Å.", "r²SCAN": 2815.0, "HSE06": 2892.0, "PBEsol": 2670.0, "RPBE": 2743.0}, {"member": "C_i–H_i(+1)", "note": "In r²SCAN it lies 209% above the host's phonon bands. The light atom with the largest share is H (93%), which is nearest to C at 1.09 Å.", "r²SCAN": 2952.0, "HSE06": 2978.0, "PBEsol": 2799.0, "RPBE": 2853.0}, {"member": "C_i–H_i(-1)", "note": "In r²SCAN it lies 212% above the host's phonon bands. The light atom with the largest share is H (93%), which is nearest to C at 1.09 Å.", "r²SCAN": 2980.0, "HSE06": 2992.0, "PBEsol": 2829.0, "RPBE": 2874.0}, {"member": "C_i–H_i(0)", "note": "In r²SCAN it lies 205% above the host's phonon bands. The light atom with the largest share is H (93%), which is nearest to C at 1.09 Å.", "r²SCAN": 2919.0, "HSE06": 2939.0, "PBEsol": 2769.0, "RPBE": 2817.0}, {"member": "H_i–N_i(+1)", "note": "In r²SCAN it lies 213% above the host's phonon bands. The light atom with the largest share is H (93%), which is nearest to C at 1.09 Å.", "r²SCAN": 2993.0, "HSE06": 3006.0, "PBEsol": 2836.0, "RPBE": 2893.0}, {"member": "H_i–N_i(0)", "note": "In r²SCAN it lies 210% above the host's phonon bands. The light atom with the largest share is H (93%), which is nearest to C at 1.09 Å.", "r²SCAN": 2965.0, "HSE06": 2973.0, "PBEsol": 2812.0, "RPBE": 2863.0}, {"member": "N_C–H_i(0)", "note": "In r²SCAN it lies 83% above the host's phonon bands. The light atom with the largest share is H (97%), which is nearest to Si at 1.66 Å and Si at 1.67 Å.", "r²SCAN": 1747.0, "HSE06": 1741.0, "PBEsol": 1676.0, "RPBE": 1692.0}, {"member": "H_i–O_i(+1)", "note": "In r²SCAN it lies 218% above the host's phonon bands. The light atom with the largest share is H (93%), which is nearest to C at 1.09 Å.", "r²SCAN": 3038.0, "HSE06": 3047.0, "PBEsol": 2881.0, "RPBE": 2939.0}, {"member": "H_i–O_i(-1)", "note": "In r²SCAN it lies 124% above the host's phonon bands. The light atom with the largest share is H (98%), which is nearest to Si at 1.51 Å and Si at 1.82 Å. Its form may be metastable in r²SCAN.", "r²SCAN": 2139.0, "HSE06": 2139.0, "PBEsol": 2046.0, "RPBE": 2083.0}, {"member": "O_C–H_i(+1)", "note": "In r²SCAN it lies 131% above the host's phonon bands. The light atom with the largest share is H (97%), which is nearest to Si at 1.49 Å and Si at 1.77 Å. Its form may be metastable in r²SCAN.", "r²SCAN": 2210.0, "HSE06": 2275.0, "PBEsol": 2091.0, "RPBE": 2081.0}, {"member": "O_C–H_i(-1)", "note": "In r²SCAN it lies 98% above the host's phonon bands. The light atom with the largest share is H (98%), which is nearest to Si at 1.62 Å and Si at 1.64 Å.", "r²SCAN": 1893.0, "HSE06": 1877.0, "PBEsol": 1801.0, "RPBE": 1826.0}, {"member": "Mg_Si–H_i(-1)", "note": "In r²SCAN it lies 227% above the host's phonon bands. The light atom with the largest share is H (94%), which is nearest to C at 1.09 Å and Mg at 1.73 Å.", "r²SCAN": 3131.0, "HSE06": 3139.0, "PBEsol": 2829.0, "RPBE": 2957.0}, {"member": "Mg_Si–H_i(0)", "note": "In r²SCAN it lies 235% above the host's phonon bands. The light atom with the largest share is H (94%), which is nearest to C at 1.08 Å and Mg at 1.74 Å. A small gap between its levels may soften it.", "r²SCAN": 3200.0, "HSE06": 3215.0, "RPBE": 3020.0}, {"member": "Al_Si–H_i(0)", "note": "In r²SCAN it lies 211% above the host's phonon bands. The light atom with the largest share is H (93%), which is nearest to C at 1.10 Å and Al at 1.71 Å.", "r²SCAN": 2976.0, "HSE06": 2971.0, "RPBE": 2800.0}, {"member": "Si_C–H_i(+1)", "note": "In r²SCAN it lies 128% above the host's phonon bands. The light atom with the largest share is H (97%), which is nearest to Si at 1.48 Å and Si at 1.77 Å.", "r²SCAN": 2184.0, "HSE06": 2196.0, "PBEsol": 2036.0, "RPBE": 2080.0}, {"member": "Si_C–H_i(-1)", "note": "In r²SCAN it lies 102% above the host's phonon bands. The light atom with the largest share is H (98%), which is nearest to Si at 1.56 Å and Si at 1.82 Å.", "r²SCAN": 1930.0, "HSE06": 1936.0, "PBEsol": 1863.0, "RPBE": 1879.0}, {"member": "P_C–H_i(0)", "note": "In r²SCAN it lies 110% above the host's phonon bands. The light atom with the largest share is H (98%), which is nearest to Si at 1.54 Å and Si at 1.83 Å.", "r²SCAN": 2011.0, "HSE06": 2020.0, "PBEsol": 1928.0, "RPBE": 1950.0}, {"member": "P_Si–H_i(0)", "note": "In r²SCAN it lies 66% above the host's phonon bands. The light atom with the largest share is H (96%), which is nearest to P at 1.59 Å and Si at 1.87 Å.", "r²SCAN": 1588.0, "HSE06": 1590.0, "PBEsol": 1482.0, "RPBE": 1509.0}, {"member": "S_C–H_i(+1)", "note": "In r²SCAN it lies 127% above the host's phonon bands. The light atom with the largest share is H (98%), which is nearest to Si at 1.50 Å and Si at 1.84 Å.", "r²SCAN": 2171.0, "HSE06": 2182.0, "PBEsol": 2057.0, "RPBE": 2097.0}, {"member": "Cl_C–H_i(+1)", "note": "In r²SCAN it lies 142% above the host's phonon bands. The light atom with the largest share is H (98%), which is nearest to Si at 1.47 Å.", "r²SCAN": 2310.0, "HSE06": 2317.0, "PBEsol": 2186.0, "RPBE": 2224.0}, {"member": "Cl_C–H_i(+2)", "note": "In r²SCAN it lies 142% above the host's phonon bands. The light atom with the largest share is H (98%), which is nearest to Si at 1.47 Å. Its form may be metastable in r²SCAN.", "r²SCAN": 2313.0, "HSE06": 2320.0, "PBEsol": 2182.0, "RPBE": 2223.0}, {"member": "Cl_C–H_i(-1)", "note": "In r²SCAN it lies 129% above the host's phonon bands. The light atom with the largest share is H (98%), which is nearest to Si at 1.49 Å and Si at 1.86 Å.", "r²SCAN": 2186.0, "HSE06": 2202.0, "PBEsol": 2067.0, "RPBE": 2102.0}, {"member": "Cl_C–H_i(0)", "note": "In r²SCAN it lies 134% above the host's phonon bands. The light atom with the largest share is H (98%), which is nearest to Si at 1.48 Å.", "r²SCAN": 2236.0, "HSE06": 2254.0, "PBEsol": 2103.0, "RPBE": 2141.0}, {"member": "Sc_Si–H_i(-2)", "note": "In r²SCAN it lies 77% above the host's phonon bands. The light atom with the largest share is H (98%), which is nearest to Si at 1.82 Å and Sc at 1.84 Å.", "r²SCAN": 1692.0, "HSE06": 1715.0, "PBEsol": 1638.0, "RPBE": 1647.0}, {"member": "Sc_Si–H_i(0)", "note": "In r²SCAN it lies 228% above the host's phonon bands. The light atom with the largest share is H (93%), which is nearest to C at 1.08 Å.", "r²SCAN": 3133.0, "HSE06": 3122.0, "PBEsol": 2950.0, "RPBE": 3020.0}, {"member": "Ti_Si–H_i(+1)", "note": "In r²SCAN it lies 241% above the host's phonon bands. The light atom with the largest share is H (94%), which is nearest to C at 1.08 Å and Ti at 1.87 Å.", "r²SCAN": 3257.0, "HSE06": 3258.0, "PBEsol": 3002.0, "RPBE": 3104.0}, {"member": "Ti_Si–H_i(-1)", "note": "In r²SCAN it lies 80% above the host's phonon bands. The light atom with the largest share is H (98%), which is nearest to Ti at 1.75 Å and Si at 1.85 Å.", "r²SCAN": 1721.0, "HSE06": 1744.0, "PBEsol": 1668.0, "RPBE": 1677.0}, {"member": "V_Si–H_i(+1)", "note": "In r²SCAN it lies 221% above the host's phonon bands. The light atom with the largest share is H (94%), which is nearest to C at 1.10 Å and V at 1.84 Å.", "r²SCAN": 3067.0, "HSE06": 3105.0, "PBEsol": 2838.0, "RPBE": 2931.0}, {"member": "V_Si–H_i(+2)", "note": "In r²SCAN it lies 228% above the host's phonon bands. The light atom with the largest share is H (94%), which is nearest to C at 1.09 Å and V at 1.92 Å.", "r²SCAN": 3133.0, "HSE06": 3160.0, "PBEsol": 3035.0, "RPBE": 3099.0}, {"member": "V_Si–H_i(-1)", "note": "In r²SCAN it lies 86% above the host's phonon bands. The light atom with the largest share is H (98%), which is nearest to V at 1.67 Å and Si at 1.84 Å.", "r²SCAN": 1780.0, "HSE06": 1808.0, "PBEsol": 1724.0, "RPBE": 1725.0}, {"member": "V_Si–H_i(0)", "note": "In r²SCAN it lies 196% above the host's phonon bands. The light atom with the largest share is H (94%), which is nearest to C at 1.11 Å and V at 1.74 Å.", "r²SCAN": 2833.0, "HSE06": 2868.0, "PBEsol": 2548.0, "RPBE": 2661.0}, {"member": "Ga_Si–H_i(0)", "note": "In r²SCAN it lies 209% above the host's phonon bands. The light atom with the largest share is H (93%), which is nearest to C at 1.10 Å and Ga at 1.70 Å.", "r²SCAN": 2958.0, "HSE06": 2958.0, "PBEsol": 2721.0, "RPBE": 2834.0}, {"member": "Ge_Si–H_i(+1)", "note": "In r²SCAN it lies 187% above the host's phonon bands. The light atom with the largest share is H (92%), which is nearest to C at 1.11 Å and Si at 1.78 Å.", "r²SCAN": 2742.0, "HSE06": 2770.0, "PBEsol": 2599.0, "RPBE": 2677.0}, {"member": "As_Si–H_i(0)", "note": "In r²SCAN it lies 56% above the host's phonon bands. The light atom with the largest share is H (95%), which is nearest to Si at 1.79 Å and Si at 1.81 Å.", "r²SCAN": 1495.0, "HSE06": 1506.0, "PBEsol": 1455.0, "RPBE": 1465.0}], "agreement": {"margin": 10.0, "all methods": {"on_each_member's_sign": {"agree": 47, "disagree": 0}, "on_each_pair's_order": {"agree": 1008, "disagree": 37, "too_close_to_tell": 35}}, "RPBE against r²SCAN": {"on_each_member's_sign": {"agree": 46, "disagree": 0}, "on_each_pair's_order": {"agree": 981, "disagree": 24, "too_close_to_tell": 30}, "mean_difference": -83.2, "mean_absolute_difference_as_percent_of_the_mean_size": 3.4, "mean_absolute_difference_in_changes_between_members_as_percent_of_their_mean_size": 7.8}, "HSE06 against r²SCAN": {"on_each_member's_sign": {"agree": 46, "disagree": 0}, "on_each_pair's_order": {"agree": 1004, "disagree": 7, "too_close_to_tell": 24}, "mean_difference": 17.0, "mean_absolute_difference_as_percent_of_the_mean_size": 1.1, "mean_absolute_difference_in_changes_between_members_as_percent_of_their_mean_size": 5.2}, "PBEsol against r²SCAN": {"on_each_member's_sign": {"agree": 44, "disagree": 0}, "on_each_pair's_order": {"agree": 899, "disagree": 17, "too_close_to_tell": 30}, "mean_difference": -137.0, "mean_absolute_difference_as_percent_of_the_mean_size": 5.6, "mean_absolute_difference_in_changes_between_members_as_percent_of_their_mean_size": 13.2}}}]}